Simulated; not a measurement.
{"material": "P-4m2 AlInP₂(112) [zincblende (110)] on R-3m NaScO₂(0001)", "family": "junctions of semiconductors and insulators", "design": {"substrate": "NaScO2", "film": "AlInP2", "fit": 1}, "method": "One abrupt interface between two stoichiometric slabs in vacuum, at 0 K, with the film strained to the substrate. Indices are on the axes of each space group's standard setting. Each crystal was relaxed beforehand in r²SCAN+rVV10 in VASP. The learned potential PET-MAD ranked its faces and endings, and with D3 chose the arrangement, and but for magnetic metals and some other magnets set the film's thinning and inner displacements and each slab's far face, which DFT holds as they are. r²SCAN+rVV10 in our DFT code (PAW, 480 eV, dipole correction) relaxed up to 6 Å on each side of the interface, and the same atoms of each slab alone, for up to three pairs of endings. The values are those of the pair with the highest work of separation less the cost of its two cuts, which is the potential's less what the bare slabs gain in DFT. Band edges are those of the unstrained bulk crystals in HSE06, plus any spin–orbit shift from r²SCAN in VASP, lined up by the atoms' potentials in each slab's middle, and followed to the interface along any field there.", "check_against_measurements": {"summary": "The valence offsets were compared with published measurements on 103 pairs, whatever face was measured, and the conduction offsets on 40, many of them derived from measured gaps. They were 0.91 and 0.93 eV off (root mean square). Half of the valence offsets were within 0.38 eV, but 19 missed by over 1 eV, and the worst by 3.9 eV. Sorted afterwards, those with a face that is said to be made neutral by a partly filled plane, or with a warning of a field, did no better than predicting no change, and those with a gap of over 6 eV were about 1.2 eV off. The work and the dipole are unchecked. About a fifth of the library was added after this comparison: most of its magnets, ordered alloys and semimetals, every crystal of over 24 atoms, and those with Pr, Nd or a noble gas.", "properties": {"valence offset": {"bar": "missed, with a mean error in a change of 0.92 eV, against a bar of 0.35 and 1.76 for predicting no change", "least_change_taken_as_resolved": "0.95 eV"}, "conduction offset": {"bar": "missed, with a mean error in a change of 0.70 eV, against a bar of 0.35 and 1.42 for predicting no change", "least_change_taken_as_resolved": "0.95 eV"}}}, "known_limit": "Our DFT code often warns that a k-mesh, which is shifted off Γ, lacks the crystal's symmetry. For 107 bulk crystals with that warning, the HSE06 gaps were within 0.1 eV of VASP's. Its effect on the slabs is untested.", "warnings": ["AlInP₂ is a small ordered cell, which stands for a crystal whose mixed atoms are usually disordered. Its gap and band edges may differ from a random one's by a few tenths of an eV.", "Nothing tests how far the two crystals would react in time, or whether this interface could be grown. Other faces, endings or oxygen contents can give very different values."], "caution": "Some of these results are doubtful; see the notes after them.", "substrate": {"formula": "NaScO2", "space_group": "R-3m", "lattice_lengths_A": [3.155, 3.155, 16.061], "face": "(0001)", "cells_in_the_ending": 2, "outer_planes_before_relaxing": "Na, O₂ at 1.6 Å, Sc₂ at 2.7 Å", "on_the_relaxed_bare_face": "each element's outermost atom lies at a depth of 0.0 Å for Na, 1.3 Å for O and 2.3 Å for Sc", "hse06_gap_eV": 5.79, "r2scan_rvv10_gap_without_spin_orbit_coupling_eV": 4.54, "spin_orbit_coupling_included": false, "bare_ionisation_energy_eV": 2.88, "bare_electron_affinity_eV": -2.9}, "film": {"formula": "AlInP2", "space_group": "P-4m2", "lattice_lengths_A": [4.0, 4.0, 5.688], "face": "(112)", "cells_in_the_ending": 1, "outer_planes_before_relaxing": "AlInP₂, AlInP₂ at 2.1 Å", "on_the_relaxed_bare_face": "each element's outermost atom lies at a depth of 0.0 Å for P, 0.7 Å for In and 0.8 Å for Al", "note": "The lattice lengths are the unstrained crystal's, and the bare levels the strained film's.", "hse06_gap_eV": 2.19, "r2scan_rvv10_gap_without_spin_orbit_coupling_eV": 1.84, "spin_orbit_coupling_included": true, "bare_ionisation_energy_eV": 5.73, "bare_electron_affinity_eV": 3.54}, "fit": "2 cells of AlInP₂(112) on 10 of NaScO₂(0001), with [1-10] along [1-100], in 86.2 Å² and 232 atoms; the film is strained by −1.7% and −3.4% in the plane and +2.1% along its normal", "values": {"valence_offset_eV": -0.94, "conduction_offset_eV": -4.54, "work_of_separation_J_per_m2": 0.4, "shortest_distance_across_A": 2.77, "interface_dipole_eV": 1.9, "alignment": "staggered (type II), with the lower conduction edge in AlInP₂ and the higher valence edge in NaScO₂"}, "standard_errors": {}, "definitions": {"valence_offset_eV": "The film's valence edge less the substrate's.", "conduction_offset_eV": "The film's conduction edge less the substrate's.", "work_of_separation_J_per_m2": "The energy to part the interface into two relaxed slabs, with the film still strained.", "shortest_distance_across_A": "The shortest distance between an atom of the substrate and one of the film.", "interface_dipole_eV": "How far joining raises the film's levels against the substrate's, from where a common vacuum level puts them."}, "search": ["the learned potential PET-MAD, with D3's dispersion, relaxed 32 placings, and has a work of separation of 0.70 J/m² for this one", "NaScO₂(0001) is made neutral by a partly filled outer plane, and ends, before relaxing and in 2 cells of its face, in Na, O₂ at 1.6 Å, Sc₂ at 2.7 Å", "AlInP₂ ends, before relaxing and in one cell of its face, in AlInP₂, AlInP₂ at 2.1 Å", "AlInP₂'s indices are on its ordered cell's axes, and its (112) is the (110) face of its parent zincblende"], "other_endings": [], "bonding": "shortest distance across 2.77 Å (P–Na, the film's atom first); contacts within 1.17 times their covalent radii and 0.7 Å of both atoms' shortest: P–Na 4.6 per nm² at 2.77–2.90 Å", "structure": {"cell_A": [[-4.732, -2.732, 0.0], [7.887, -13.662, 0.0], [0.0, 0.0, 53.76]], "symbols": "Na O O Sc Sc O O Na Na O O Sc Sc O O Na Na O O Sc Sc O O Na Na O O Sc Sc O O Na Na O O Sc Sc O O Na Na O O Sc Sc O O Na Na O O Sc Sc O O Na Na O O Sc Sc O O Na Na O O Sc Sc O O Na Na O O Sc Sc O O Na Na O O Sc Sc O O Na Na O O Sc Sc O O Na Na O O Sc Sc O O Na Na O O Sc Sc O O Na Na O O Sc Sc O O Na Na O O Sc Sc O O Na Na O O Sc Sc O O Na Na O O Sc Sc O O Na Na O O Sc Sc O O Na Na O O Sc Sc O O Na P In Al P P In Al P P In Al P P In Al P P In Al P P In Al P P In Al P P In Al P P In Al P P In Al P P In Al P P In Al P P In Al P P In Al P P In Al P P In Al P P In Al P P In Al P", "substrate_atoms": 160, "positions_from_the_learned_potential_A": [[1.52, -10.05, 6.91], [0.03, -10.91, 8.31], [3.11, -10.95, 8.21], [3.18, -9.09, 9.27], [1.56, -11.85, 9.4], [1.6, -10.01, 10.46], [4.71, -10.03, 10.43], [3.16, -10.93, 11.98], [4.72, -8.2, 12.0], [1.58, -11.84, 13.57], [3.16, -9.11, 13.57], [4.73, -10.02, 14.68], [1.58, -10.02, 14.68], [3.16, -10.93, 15.79], [4.73, -8.2, 15.79], [3.16, -9.11, 17.36], [1.58, -11.84, 17.36], [1.58, -10.02, 18.92], [4.73, -10.02, 18.92], [-0.0, -10.93, 20.03], [3.16, -10.93, 20.03], [3.16, -9.11, 21.14], [1.58, -11.84, 21.14], [4.75, -10.01, 22.76], [1.57, -10.03, 22.77], [3.14, -10.94, 24.26], [0.02, -10.92, 24.29], [1.56, -11.85, 25.49], [3.16, -9.1, 25.34], [4.7, -10.03, 26.41], [1.61, -10.0, 26.51], [3.24, -10.84, 27.89], [-0.05, -7.32, 6.91], [-1.55, -8.18, 8.31], [1.54, -8.22, 8.21], [1.6, -6.36, 9.27], [-0.02, -9.12, 9.4], [0.02, -7.28, 10.46], [3.14, -7.3, 10.43], [1.59, -8.19, 11.98], [3.15, -5.47, 12.0], [0.0, -9.11, 13.57], [1.58, -6.38, 13.57], [3.16, -7.29, 14.68], [0.0, -7.29, 14.68], [1.58, -8.2, 15.79], [3.16, -5.46, 15.79], [1.58, -6.38, 17.36], [-0.0, -9.11, 17.36], [0.0, -7.29, 18.92], [3.16, -7.29, 18.92], [-1.58, -8.2, 20.03], [1.58, -8.2, 20.03], [1.58, -6.38, 21.14], [-0.0, -9.11, 21.14], [3.16, -7.28, 22.75], [-0.02, -7.3, 22.77], [1.55, -8.21, 24.25], [-1.56, -8.19, 24.28], [-0.03, -9.13, 25.46], [1.58, -6.37, 25.34], [3.11, -7.3, 26.39], [0.02, -7.28, 26.51], [1.62, -8.17, 27.82], [-1.63, -4.59, 6.91], [-3.12, -5.45, 8.31], [-0.04, -5.49, 8.21], [0.02, -3.63, 9.27], [-1.59, -6.38, 9.4], [-1.56, -4.54, 10.46], [1.56, -4.57, 10.43], [0.01, -5.46, 11.98], [1.57, -2.74, 12.0], [-1.58, -6.38, 13.57], [0.0, -3.64, 13.57], [1.58, -4.55, 14.68], [-1.58, -4.55, 14.68], [-0.0, -5.46, 15.79], [1.58, -2.73, 15.79], [0.0, -3.64, 17.36], [-1.58, -6.38, 17.36], [-1.58, -4.55, 18.92], [1.58, -4.55, 18.92], [-3.16, -5.46, 20.03], [0.0, -5.46, 20.03], [-0.0, -3.64, 21.14], [-1.58, -6.38, 21.14], [1.58, -4.55, 22.75], [-1.59, -4.56, 22.77], [-0.03, -5.48, 24.25], [-3.14, -5.45, 24.28], [-1.62, -6.39, 25.46], [0.0, -3.64, 25.34], [1.53, -4.59, 26.39], [-1.55, -4.53, 26.51], [0.0, -5.46, 27.83], [-3.21, -1.86, 6.91], [-4.7, -2.71, 8.31], [-1.62, -2.76, 8.21], [6.33, -14.56, 9.27], [-3.17, -3.65, 9.4], [-3.14, -1.81, 10.46], [-0.02, -1.83, 10.43], [-1.57, -2.73, 11.98], [-0.01, -0.01, 12.0], [-3.16, -3.64, 13.57], [-1.58, -0.91, 13.57], [0.0, -1.82, 14.68], [-3.16, -1.82, 14.68], [-1.58, -2.73, 15.79], [-0.0, -0.0, 15.79], [-1.58, -0.91, 17.36], [-3.16, -3.64, 17.36], [-3.16, -1.82, 18.92], [0.0, -1.82, 18.92], [-4.73, -2.73, 20.03], [-1.58, -2.73, 20.03], [-1.58, -0.91, 21.14], [-3.16, -3.64, 21.14], [0.01, -1.81, 22.76], [4.72, -15.48, 22.78], [-1.6, -2.74, 24.26], [3.18, -16.37, 24.3], [-3.18, -3.65, 25.48], [6.33, -14.56, 25.36], [-0.03, -1.85, 26.4], [4.78, -15.45, 26.54], [-1.49, -2.71, 27.86], [3.1, -12.79, 6.91], [1.61, -13.64, 8.31], [4.69, -13.69, 8.21], [4.76, -11.83, 9.27], [3.14, -14.58, 9.4], [3.17, -12.74, 10.46], [6.29, -12.76, 10.43], [4.74, -13.66, 11.98], [6.3, -10.93, 12.0], [3.16, -14.57, 13.57], [4.73, -11.84, 13.57], [6.31, -12.75, 14.68], [3.16, -12.75, 14.68], [4.73, -13.66, 15.79], [6.31, -10.93, 15.79], [4.73, -11.84, 17.36], [3.16, -14.57, 17.36], [3.16, -12.75, 18.92], [6.31, -12.75, 18.92], [1.58, -13.66, 20.03], [4.73, -13.66, 20.03], [4.73, -11.84, 21.14], [3.16, -14.57, 21.14], [6.32, -12.74, 22.77], [3.15, -12.76, 22.78], [4.72, -13.66, 24.27], [1.61, -13.65, 24.31], [3.15, -14.57, 25.5], [4.75, -11.83, 25.36], [6.29, -12.76, 26.43], [3.21, -12.72, 26.54], [4.88, -13.57, 27.92], [3.44, -7.89, 46.85], [-1.38, -8.25, 46.14], [0.57, -11.75, 46.1], [5.14, -11.24, 46.66], [2.1, -10.92, 44.55], [2.33, -8.43, 44.6], [4.26, -11.85, 44.55], [4.03, -14.18, 44.35], [5.45, -11.25, 42.56], [0.91, -11.49, 42.4], [-1.07, -8.1, 42.42], [3.38, -7.7, 42.38], [0.14, -7.48, 40.49], [4.28, -11.82, 40.39], [2.29, -8.41, 40.4], [2.03, -10.74, 40.3], [3.49, -7.81, 38.44], [-1.05, -8.05, 38.34], [0.91, -11.48, 38.35], [5.38, -11.07, 38.25], [2.1, -10.87, 36.39], [2.3, -8.38, 36.3], [4.25, -11.81, 36.3], [3.99, -14.14, 36.2], [5.43, -11.22, 34.32], [0.92, -11.47, 34.29], [-1.09, -8.05, 34.28], [3.4, -7.66, 34.13], [0.13, -7.45, 32.3], [4.32, -11.79, 32.12], [2.27, -8.39, 32.19], [2.03, -10.74, 32.11], [3.27, -7.95, 30.08], [2.68, -15.05, 30.44], [0.54, -11.66, 30.61], [5.35, -11.09, 29.86], [-0.51, -1.06, 46.85], [2.56, -15.08, 46.14], [-3.37, -4.92, 46.1], [1.2, -4.41, 46.66], [-1.84, -4.09, 44.55], [-1.61, -1.6, 44.6], [0.32, -5.02, 44.55], [0.08, -7.35, 44.35], [1.51, -4.42, 42.56], [-3.03, -4.66, 42.4], [2.87, -14.93, 42.42], [-0.57, -0.87, 42.38], [4.08, -14.31, 40.49], [0.34, -4.99, 40.39], [-1.65, -1.58, 40.4], [-1.91, -3.91, 40.3], [-0.46, -0.98, 38.44], [2.9, -14.88, 38.34], [-3.04, -4.64, 38.35], [1.43, -4.24, 38.25], [-1.84, -4.04, 36.39], [-1.64, -1.55, 36.3], [0.31, -4.98, 36.3], [0.05, -7.31, 36.2], [1.48, -4.4, 34.32], [-3.02, -4.64, 34.29], [2.85, -14.88, 34.29], [-0.54, -0.82, 34.14], [4.07, -14.28, 32.33], [0.37, -4.96, 32.12], [-1.67, -1.55, 32.2], [-1.91, -3.89, 32.12], [-0.7, -1.08, 30.08], [-1.3, -8.24, 30.42], [-3.42, -4.79, 30.62], [1.4, -4.21, 29.89]], "relaxed_positions_A": [[1.52, -10.05, 6.91], [0.03, -10.91, 8.31], [3.11, -10.95, 8.21], [3.18, -9.09, 9.27], [1.56, -11.85, 9.4], [1.6, -10.01, 10.46], [4.71, -10.03, 10.43], [3.16, -10.93, 11.98], [4.72, -8.2, 12.0], [1.58, -11.84, 13.57], [3.16, -9.11, 13.57], [4.73, -10.02, 14.68], [1.58, -10.02, 14.68], [3.16, -10.93, 15.79], [4.73, -8.2, 15.79], [3.16, -9.11, 17.36], [1.58, -11.84, 17.36], [1.58, -10.02, 18.92], [4.73, -10.02, 18.92], [0.0, -10.93, 20.03], [3.16, -10.93, 20.03], [3.16, -9.11, 21.14], [1.58, -11.84, 21.14], [4.75, -10.01, 22.72], [1.57, -10.03, 22.73], [3.14, -10.94, 24.29], [0.02, -10.92, 24.31], [1.56, -11.85, 25.48], [3.17, -9.1, 25.34], [4.7, -10.03, 26.43], [1.62, -10.0, 26.54], [3.22, -10.86, 27.85], [-0.05, -7.32, 6.91], [-1.55, -8.18, 8.31], [1.54, -8.22, 8.21], [1.6, -6.36, 9.27], [-0.02, -9.12, 9.4], [0.02, -7.28, 10.46], [3.14, -7.3, 10.43], [1.59, -8.19, 11.98], [3.15, -5.47, 12.0], [0.0, -9.11, 13.57], [1.58, -6.38, 13.57], [3.16, -7.29, 14.68], [0.0, -7.29, 14.68], [1.58, -8.2, 15.79], [3.16, -5.46, 15.79], [1.58, -6.38, 17.36], [0.0, -9.11, 17.36], [0.0, -7.29, 18.92], [3.16, -7.29, 18.92], [-1.58, -8.2, 20.03], [1.58, -8.2, 20.03], [1.58, -6.38, 21.14], [0.0, -9.11, 21.14], [3.16, -7.28, 22.71], [-0.01, -7.3, 22.73], [1.55, -8.21, 24.28], [-1.56, -8.19, 24.31], [-0.03, -9.13, 25.47], [1.59, -6.37, 25.34], [3.11, -7.3, 26.42], [0.02, -7.28, 26.56], [1.64, -8.17, 27.81], [-1.63, -4.59, 6.91], [-3.12, -5.45, 8.31], [-0.04, -5.49, 8.21], [0.02, -3.63, 9.27], [-1.59, -6.38, 9.4], [-1.56, -4.54, 10.46], [1.56, -4.57, 10.43], [0.01, -5.46, 11.98], [1.57, -2.74, 12.0], [-1.58, -6.38, 13.57], [0.0, -3.64, 13.57], [1.58, -4.55, 14.68], [-1.58, -4.55, 14.68], [0.0, -5.46, 15.79], [1.58, -2.73, 15.79], [0.0, -3.64, 17.36], [-1.58, -6.38, 17.36], [-1.58, -4.55, 18.92], [1.58, -4.55, 18.92], [-3.16, -5.46, 20.03], [0.0, -5.46, 20.03], [0.0, -3.64, 21.14], [-1.58, -6.38, 21.14], [1.58, -4.55, 22.71], [-1.59, -4.56, 22.73], [-0.03, -5.49, 24.28], [-3.14, -5.45, 24.31], [-1.62, -6.39, 25.46], [0.01, -3.64, 25.34], [1.53, -4.58, 26.42], [-1.55, -4.53, 26.53], [0.0, -5.45, 27.81], [-3.21, -1.86, 6.91], [-4.7, -2.71, 8.31], [-1.62, -2.76, 8.21], [6.33, -14.56, 9.27], [-3.17, -3.65, 9.4], [-3.14, -1.81, 10.46], [-0.02, -1.83, 10.43], [-1.57, -2.73, 11.98], [-0.01, -0.01, 12.0], [-3.16, -3.64, 13.57], [-1.58, -0.91, 13.57], [0.0, -1.82, 14.68], [-3.16, -1.82, 14.68], [-1.58, -2.73, 15.79], [0.0, 0.0, 15.79], [-1.58, -0.91, 17.36], [-3.16, -3.64, 17.36], [-3.16, -1.82, 18.92], [0.0, -1.82, 18.92], [-4.73, -2.73, 20.03], [-1.58, -2.73, 20.03], [-1.58, -0.91, 21.14], [-3.16, -3.64, 21.14], [0.01, -1.81, 22.72], [4.72, -15.48, 22.74], [-1.6, -2.74, 24.29], [3.18, -16.37, 24.32], [-3.18, -3.65, 25.48], [6.33, -14.56, 25.36], [-0.03, -1.85, 26.43], [4.78, -15.45, 26.56], [-1.49, -2.7, 27.84], [3.1, -12.79, 6.91], [1.61, -13.64, 8.31], [4.69, -13.69, 8.21], [4.76, -11.83, 9.27], [3.14, -14.58, 9.4], [3.17, -12.74, 10.46], [6.29, -12.76, 10.43], [4.74, -13.66, 11.98], [6.3, -10.93, 12.0], [3.16, -14.57, 13.57], [4.73, -11.84, 13.57], [6.31, -12.75, 14.68], [3.16, -12.75, 14.68], [4.73, -13.66, 15.79], [6.31, -10.93, 15.79], [4.73, -11.84, 17.36], [3.16, -14.57, 17.36], [3.16, -12.75, 18.92], [6.31, -12.75, 18.92], [1.58, -13.66, 20.03], [4.73, -13.66, 20.03], [4.73, -11.84, 21.14], [3.16, -14.57, 21.14], [6.32, -12.74, 22.72], [3.15, -12.76, 22.74], [4.72, -13.67, 24.3], [1.61, -13.65, 24.33], [3.15, -14.57, 25.49], [4.75, -11.83, 25.36], [6.3, -12.76, 26.45], [3.21, -12.72, 26.56], [4.86, -13.58, 27.87], [3.44, -7.9, 46.86], [-1.38, -8.26, 46.15], [0.57, -11.76, 46.11], [5.14, -11.25, 46.67], [2.11, -10.93, 44.56], [2.33, -8.44, 44.61], [4.26, -11.86, 44.56], [4.03, -14.19, 44.36], [5.46, -11.26, 42.57], [0.91, -11.5, 42.41], [-1.07, -8.11, 42.42], [3.38, -7.71, 42.39], [0.14, -7.49, 40.5], [4.29, -11.83, 40.4], [2.29, -8.42, 40.4], [2.04, -10.75, 40.31], [3.49, -7.82, 38.45], [-1.04, -8.06, 38.35], [0.91, -11.48, 38.36], [5.38, -11.08, 38.26], [2.1, -10.88, 36.4], [2.3, -8.39, 36.3], [4.26, -11.82, 36.31], [4.0, -14.14, 36.21], [5.42, -11.24, 34.32], [0.92, -11.48, 34.27], [-1.08, -8.05, 34.26], [3.4, -7.66, 34.16], [0.12, -7.45, 32.29], [4.34, -11.78, 32.08], [2.28, -8.38, 32.19], [2.04, -10.73, 32.12], [3.27, -7.97, 30.09], [2.67, -15.07, 30.37], [0.55, -11.65, 30.59], [5.34, -11.08, 29.83], [-0.5, -1.07, 46.86], [2.57, -15.09, 46.15], [-3.37, -4.93, 46.11], [1.2, -4.42, 46.67], [-1.84, -4.1, 44.56], [-1.61, -1.61, 44.61], [0.32, -5.03, 44.56], [0.09, -7.35, 44.36], [1.51, -4.43, 42.57], [-3.03, -4.67, 42.41], [2.87, -14.94, 42.42], [-0.56, -0.88, 42.39], [4.09, -14.32, 40.5], [0.34, -5.0, 40.4], [-1.65, -1.59, 40.4], [-1.91, -3.92, 40.31], [-0.45, -0.99, 38.45], [2.9, -14.89, 38.35], [-3.03, -4.65, 38.36], [1.44, -4.25, 38.26], [-1.84, -4.05, 36.4], [-1.64, -1.56, 36.3], [0.31, -4.99, 36.31], [0.05, -7.31, 36.21], [1.48, -4.41, 34.33], [-3.02, -4.65, 34.27], [2.86, -14.88, 34.27], [-0.54, -0.82, 34.16], [4.06, -14.28, 32.31], [0.39, -4.95, 32.09], [-1.67, -1.54, 32.19], [-1.91, -3.89, 32.13], [-0.71, -1.11, 30.08], [-1.28, -8.24, 30.34], [-3.41, -4.79, 30.6], [1.4, -4.21, 29.86]], "largest_force_eV_per_A": 0.024}, "notes_on_the_results": {"warnings": ["Alone, the slab of NaScO₂ has states deep in its gap, as a face that isn't fully reconstructed does. Its bare levels, the dipole and the work may therefore be far from a real surface's, and so may the line-up where the crystals hardly bond."]}, "run_times": ["structure search with the learned potential PET-MAD and D3 (232 atoms): 354 s on 16 vCPUs (AMD EPYC).", "r²SCAN+rVV10 potentials and edges of a bulk crystal in our DFT code, 2 runs (4 atoms): 4 to 5 s each on 16 vCPUs (AMD EPYC).", "HSE06 band edges of a bulk crystal in our DFT code, 2 runs (4 atoms): 6 to 7 s each on 16 vCPUs (AMD EPYC).", "r²SCAN+rVV10 relaxation of a slab in our DFT code, 3 runs (72 to 232 atoms): 58 to 1,871 s each on 16 vCPUs (AMD EPYC).", "r²SCAN+rVV10 single point of a slab in our DFT code, 3 runs (72 to 232 atoms): 43 to 559 s each on 16 vCPUs (AMD EPYC)."]}